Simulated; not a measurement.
{"formula": "AuAlSe2", "space_group": "Ibam", "property": "orbital make-up of the electronic states", "method": {"name": "r²SCAN+rVV10, with Löwdin's projections of the states", "program": "our DFT code", "known_error": "In our tests on 61 crystals, our DFT code and VASP agreed within 0.05 eV on a centre and 1 point on a share nine times in ten, but another choice of orbitals often changes a share by 10 to 60% of itself, and typically moves a centre by 0.1 eV, or by 0.3 for an early metal's d and 0.7 for a metal's p."}, "notes": ["Our DFT code projects the states on free atoms' orbitals, made orthogonal by Löwdin's method, and our own script averages over energy, so counts and shares are approximate.", "A shell's centre is the mean energy of the middle 80% of its filled states, over all its element's atoms, and its marks are the means around their 10% and 90% points. Its count includes its share of the bonds, so a formally empty shell has one too.", "Energies are from the valence-band top, and states are counted down to −12 eV, or −17 for Al 3p and Se 4p. A shell may have gaps between its marks, so its centre is a mean and needn't be a level. Weight in a distant band can pull a mark far out, and the centre too.", "The shares of the highest filled and the lowest empty state are means over any states that are degenerate with them. Those within 0.3 eV can differ, since a flatter band nearby can outweigh that state.", "These states are calculated without spin–orbit coupling, which would split Au 5d and Se 4p.", "The remaining notes are on the crystal's structure and ground state.", "The gap in r²SCAN+rVV10 is typically 20 to 30% too narrow, by our tests.", "With spin–orbit coupling a gap in r²SCAN+rVV10 is usually too narrow, so it needn't be nearer the real one than the gap without."], "caution": "Some of these results are doubtful; see the notes after them.", "structure": {"cell": {"a": 6.598, "b": 9.407, "c": 6.189}, "sites": [["Au", "4c", 0, 0, 0], ["Al", "4b", 0.5, 0, 0.25], ["Se", "8j", 0.1911, 0.3551, 0]], "relaxed_in": "r²SCAN+rVV10", "starting_structure": "a guess, made by putting other elements into another crystal's structure, and relaxing or resizing it with learned potentials"}, "values": {"filled_shells": {"Au 5d": {"electrons_per_atom": 9.7, "centre_eV": -3.56, "lower_mark_eV": -5.3, "upper_mark_eV": -2.1}, "Al 3p": {"electrons_per_atom": 1.7, "centre_eV": null, "lower_mark_eV": null, "upper_mark_eV": -2.4}, "Se 4p": {"electrons_per_atom": 4.5, "centre_eV": -3.73, "lower_mark_eV": -6.3, "upper_mark_eV": -1.8}}, "shares_within_0.3_eV_of_the_valence_band_top_percent": {"Au 5d": 43, "Se 4p": 33, "Al 3p": 1, "the rest": 23}, "shares_within_0.3_eV_of_the_conduction_band_bottom_percent": {"Al 3p": 19, "Se 4p": 15, "Au 5d": 4, "the rest": 61}, "shares_of_the_highest_filled_state_percent": {"Au 5d": 43, "Se 4p": 34, "the rest": 22}, "shares_of_the_lowest_empty_state_percent": {"Al 3p": 23, "Se 4p": 14, "Au 5d": 6, "the rest": 57}}, "ground_state": {"method": "r²SCAN+rVV10", "program": "our DFT code", "energy_above_hull_meV_per_atom": 1, "magnetic_order": "none"}, "notes_on_the_results": {"notes": ["Part of Al 3p lies far down, among the s bands, which pull its lower mark down to −14.1 eV, and can pull its centre too, which comes out at −7.01 eV, so neither is given as a value.", "The rest of the states lies in shells that aren't named, such as most elements' outer s, or in no orbital, as between the atoms. At the conduction-band bottom it is so large that the named shells are a poor description. Most metals' empty p shells aren't projected on, so their neighbours' counts and shares take in part of that weight.", "The remaining notes are on the crystal's structure and ground state.", "Only estimates put some other structures of this formula higher, so one may still be lower. They rest partly on a stored DFT result in our DFT code's r²SCAN+D4, shifted by a fit to the scale of our DFT code's r²SCAN+rVV10, and partly on a structure that a learned potential relaxed, and DFT didn't."]}, "run_times": {"this_property": ["Our DFT code, r²SCAN+rVV10 single point with density of states (8 atoms, 5×5×5 k-mesh, 11×11×11 k-mesh for the density of states): 17 s on 16 vCPUs (AMD EPYC)."]}}